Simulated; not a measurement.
{"property": "ideal tensile strength", "host": "ZnS", "host_structure": "wurtzite", "load": "tension along [0 0 0 1]", "series": ["Ideal strengths of wurtzite ZnS", "The ideal strength of wurtzite crystals in tension along [0 0 0 1]"], "definition": "The crystal is stretched along [0 0 0 1], which is z, with its atoms and the other five stresses relaxed. The x axis is along [2 -1 -1 0]. The ideal strength is the first peak of the true stress against the engineering strain, along a path that keeps the cell's periodicity and the symmetry that the load leaves. It is an upper bound for a crystal with no defects, and real ones usually fail far below it.", "method": "r²SCAN, PBEsol and RPBE each relaxed the crystal and followed its own path, in VASP 6.6.1 (a patched build), in a cell of 4 atoms with 1,536 k-points and Gaussian smearing of 0.1 eV. All values are from plane waves to 600 eV and the PAW datasets Zn_GW and S_h. Stresses were corrected for the basis's Pulay stress. An optimiser of ours relaxed whatever the load's symmetry leaves free, until what was left should change the stress by about 1% or 0.02 GPa, though a point, even the peak, can be some 6% high where the crystal is about to give way. The highest point was then nudged, within that symmetry, and relaxed again more tightly. A fall of under 2% or 0.03 GPa isn't counted as a peak. The peak is the highest calculated point, so its strain can be off by half a step, and its stress can be about 2% low. HSE06 is a single point at r²SCAN's peak, on 125 k-points. Its stress is the slope of its energy along that path, with r²SCAN's change to the finer mesh added, so it only estimates its own peak. The runs had no spin. r²SCAN's path was tested near its highest stress, and further back if it was unstable there. The test took the phonons by finite displacements (Phonopy), at the 8 wavevectors of a supercell of 32 atoms with 32 k-points, and long waves in every direction from the elastic constants under that stress. It misses instabilities at other wavevectors, and any that has healed by that strain. Wavevectors are in the conventional cell's reciprocal vectors. Gaps are those on the k-mesh. There is no spin–orbit coupling, zero-point motion or temperature.", "known_errors": "On the cases calculated so far, the main method missed its check against published measurements, most of them taken from abstracts or at second hand: the limit in tension should be at least the strength of the best whiskers, nanowires and sheets, and was 2.4 times that at the median of 31 axes. But it was over 10% below in 5, mostly fcc metals along [1 1 0], whose measurements are themselves doubtful. Over all, the order was right in 84% of the pairs whose measurements differ by over 30%. In a sample of cases, a finer k-mesh with less smearing moved most peaks by under 1%, but several metals' by up to 7%. Where a curve pauses, the mesh can also decide whether that pause counts as the first peak, and so change the value severalfold. Single points in a second code, our DFT code, on the same structures gave most peak stresses within 2%, and all over 1 GPa within 6%. Where PBEsol's peak was estimated in the same way as HSE06's, as a test, it missed that functional's own by 1% at the median, but by over 10% in a few cases.", "peak_stress_GPa": {"r2SCAN": 12.9, "PBEsol": 13.4, "RPBE": 8.55, "HSE06": 11.9}, "agreement": "The methods span 4.85 GPa, or 41% of their mean size.", "strain_at_the_peak_percent": {"r2SCAN": 13.3, "PBEsol": 14.1, "RPBE": 11.0}, "how_the_path_ends": {"r2SCAN, PBEsol and RPBE": "The stress passes through a smooth peak."}, "earlier_instability": "In r²SCAN no tested phonon or long wave is clearly unstable at a strain of 12.5%, where the stress is 100% of its highest.", "peak_stress_over_modulus_under_this_load_r2SCAN": 0.1, "unstrained_crystal": {"space_group": "P6_3mc (186)", "conventional_cell_to_which_the_indices_refer": {"r2SCAN": {"a_ang": 3.808, "c_ang": 6.251, "gamma": 120.0}, "PBEsol": {"a_ang": 3.784, "c_ang": 6.211, "gamma": 120.0}, "RPBE": {"a_ang": 3.896, "c_ang": 6.382, "gamma": 120.0}}, "modulus_under_this_load_from_the_elastic_constants_r2SCAN_GPa": 130, "the_same_from_a_parabola_through_the_path's_first_three_points_r2SCAN_GPa": 137, "structure_r2SCAN": {"cell_ang": [[3.808, 0.0, 0.0], [-1.904, 3.298, 0.0], [0.0, 0.0, 6.251]], "atoms_ang": ["Zn 0.000 2.199 0.009", "Zn 1.904 1.099 3.134", "S 0.000 2.199 2.347", "S 1.904 1.099 5.473"]}}, "path_r2SCAN": {"columns": ["strain_percent", "stress_GPa", "energy_meV_per_atom", "volume_change_percent", "strain_along_x_percent", "strain_along_y_percent", "the_Zn–S_bond_that_stretches_most_ang", "gap_eV"], "rows": ["0.0 | 0.01 | 0.0 | 0.0 | 0.0 | 0.0 | 2.338 | 2.76", "1.0 | 1.35 | 0.9 | 0.5 | -0.2 | -0.2 | 2.35 | 2.69", "2.5 | 3.27 | 5.3 | 1.4 | -0.6 | -0.6 | 2.366 | 2.58", "5.0 | 6.35 | 20.1 | 2.8 | -1.1 | -1.1 | 2.401 | 2.38", "7.5 | 9.1 | 43.5 | 4.4 | -1.5 | -1.5 | 2.446 | 2.15", "10.0 | 11.4 | 74.3 | 6.2 | -1.8 | -1.8 | 2.501 | 1.92", "12.5 | 12.9 | 110.7 | 8.3 | -1.9 | -1.9 | 2.581 | 1.75", "13.3 | 12.9 | 122.9 | 9.1 | -1.9 | -1.9 | 2.621 | 1.73", "15.0 | 12.6 | 148.8 | 11.1 | -1.7 | -1.7 | 2.708 | 1.73"]}, "tests_of_stability_r2SCAN": {"columns": ["strain_percent", "lowest_phonon", "stiffness_of_the_softest_long_wave_GPa"], "rows": ["12.5 | 1.74 THz at q = (0, 0, 0.5) | 17.8"]}, "path_PBEsol_strain_percent_and_stress_GPa": "0.0 0.0; 1.0 1.28; 2.5 3.18; 5.0 6.2; 7.5 8.99; 10.0 11.4; 12.5 13.0; 14.1 13.4; 14.6 13.3; 15.0 13.2; 15.6 13.1; 16.2 12.7; 17.5 11.3", "path_RPBE_strain_percent_and_stress_GPa": "0.0 0.0; 1.0 1.1; 2.5 2.66; 5.0 5.1; 7.5 7.12; 8.8 7.88; 10.0 8.45; 11.0 8.55; 12.5 8.29; 15.0 6.25", "at_the_highest_stress_r2SCAN": {"space_group": "P6_3mc (186)", "stresses_xx_yy_zz_yz_xz_xy_GPa_tension_positive": [-0.02, -0.02, 12.9, 0.0, 0.0, 0.0], "bonds_in_the_cell_with_their_lengths_unstrained_and_here_ang": ["2 Zn–S: 2.34 to 2.62", "6 Zn–S: 2.34 to 2.35"], "structure": {"cell_ang": [[3.738, 0.0, 0.0], [-1.869, 3.237, 0.0], [0.0, 0.0, 7.082]], "atoms_ang": ["Zn 0.000 2.158 0.024", "Zn 1.869 1.079 3.566", "S 0.000 2.158 2.645", "S 1.869 1.079 6.187"]}}, "gaps_there_on_HSE06's_mesh_eV": {"HSE06": 2.38, "r2SCAN": 1.73}, "run_times": ["r²SCAN relaxation of the crystal, in VASP (4 atoms): 307 s on 16 vCPUs (Intel Xeon).", "r²SCAN relaxations along the path, in VASP (4 atoms): 1,229 s on 16 vCPUs (Intel Xeon).", "HSE06 single point at the peak, in VASP (4 atoms): 717 s on 32 vCPUs (AMD EPYC).", "r²SCAN single point at the peak, in VASP (4 atoms): 26 s on 16 vCPUs (AMD EPYC).", "r²SCAN phonons and stiffness of the unstrained crystal, in VASP (32 atoms): 4,164 s on 32 vCPUs (AMD EPYC).", "r²SCAN phonons and stiffness of the strained crystal, in VASP (32 atoms): 2,167 s on 32 vCPUs (AMD EPYC).", "PBEsol relaxation of the crystal, in VASP (4 atoms): 61 s on 16 vCPUs (Intel Xeon).", "PBEsol relaxations along the path, in VASP (4 atoms): 442 s on 16 vCPUs (AMD EPYC).", "RPBE relaxation of the crystal, in VASP (4 atoms): 58 s on 16 vCPUs (Intel Xeon).", "RPBE relaxations along the path, in VASP (4 atoms): 396 s on 16 vCPUs (Intel Xeon)."]}